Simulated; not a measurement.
{"formula": "Co3Ta2S8", "space_group": "Pbam", "property": "band gap", "method": {"name": "HSE06, without phonons or spin–orbit coupling", "program": "dft", "known_error": "In our tests HSE06 and r²SCAN disagreed on which magnets are half-metals, as on Co₂MnSi and Co₂FeSi, and we have no test of one spin's gap against measurement."}, "notes": ["HSE06 exaggerates a metal's splitting of the spins, and can make a half-metal of one that really has no such gap, or no moments.", "The calculation keeps the crystal's symmetry, so it could miss a gap that needs orbitals or charges to order, or atoms to pair.", "The remaining notes are on the crystal's structure and ground state.", "Without a U, r²SCAN can turn an insulating sulfide or selenide with moments into a metal, as r²SCAN did GaV₄S₈ in our tests, though most such metals had no gap in HSE06 either.", "r²SCAN can give a metal moments that are too large, or that the real one lacks, and can choose the wrong order."], "caution": "Some of these results are doubtful; see the notes after them.", "structure": {"cell": {"a": 10.379, "b": 14.386, "c": 3.276}, "sites": [["Co", "2a", 0, 0, 0], ["Co", "4g", 0.1436, 0.2667, 0], ["Ta", "4h", 0.1897, 0.8751, 0.5], ["S", "4g", 0.0147, 0.8461, 0], ["S", "4g", 0.2125, 1.0011, 0], ["S", "4h", 0.0769, 0.361, 0.5], ["S", "4h", 0.2314, 0.7099, 0.5]], "relaxed_in": "r²SCAN", "starting_structure": "a guess, made by putting other elements into another crystal's structure, and relaxing or resizing it with learned potentials"}, "values": {"band_gap_eV": 0.0, "gap_of_one_spin_eV": 0.98}, "ground_state": {"method": "r²SCAN", "program": "dft", "energy_above_hull_meV_per_atom": 72, "band_gap_eV": 0.0, "band_gap_with_spin_orbit_eV": 0.0, "magnetic_order": "ferromagnetic"}, "notes_on_the_results": {"notes": ["The bands touch, cross or nearly do, so any gap is under 0.05 eV.", "The band edges aren't followed once the gap has closed, so how far the bands overlap or have crossed is unknown.", "It is a half-metal in HSE06: the majority spin has a gap of 0.98 eV, with the Fermi level about 0.5 eV above the gap's lower edge.", "HSE06's state is the lower of two that were found with the d or f orbitals filled differently, by 2 meV per atom.", "In r²SCAN it is a half-metal too."]}, "run_times": {"this_property": ["HSE06 single point with band energies, 2 runs (26 atoms, 32 k-points, bands at 10 k-points, spin-polarised): 2.3 to 2.5 min each on 32 vCPUs (AMD EPYC).", "PBEsol+U single point, 2 runs (26 atoms, 6 k-points, spin-polarised): 19 to 22 s each on 4 vCPUs (AMD EPYC).", "PBEsol+U search for the lowest filling of the orbitals (26 atoms, 6 k-points, spin-polarised, light settings): 7.5 min on 4 vCPUs (AMD EPYC).", "Together these used 3.1 vCPU-hours."]}}